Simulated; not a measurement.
{"material": "Pbcn Mo₂C(010) on Pmc2₁ ScAlN₂(010) [wurtzite (10-10)]", "family": "metals on semiconductors and insulators", "design": {"substrate": "ScAlN2", "film": "Mo2C", "fit": 1}, "method": "One abrupt interface between two stoichiometric slabs in vacuum, at 0 K, with the film strained to the substrate. Indices are on the axes of each space group's standard setting. Each crystal was relaxed beforehand in r²SCAN+rVV10 in VASP. The learned potential PET-MAD ranked its faces and endings, and with D3 chose the arrangement, and but for magnetic metals and some other magnets set the film's thinning and inner displacements and each slab's far face, which DFT holds as they are. r²SCAN+rVV10 in our DFT code (PAW, 480 eV, dipole correction) relaxed up to 6 Å on each side of the interface, and the same atoms of each slab alone, for up to three pairs of endings. The values are those of the pair whose joined cell has the lowest energy in that DFT, once their unlike far faces are allowed for. The joined cells have the same atoms, and what one far face costs more than another is taken from single points of the same method, on slabs as wide as one repeat of the ending, which have those far faces, as the potential relaxed them, under the same top. Band edges are those of the unstrained bulk crystals in HSE06, plus any spin–orbit shift, lined up by the atoms' potentials in each slab's middle, and followed to the interface along any field there.", "check_against_measurements": {"summary": "The barriers were compared with published measurements on 249 pairs, whatever face was measured and with a pair's two barriers related by its measured gap, and were 0.45 eV off for electrons and 0.53 for holes (root mean square), with the largest misses on wide gaps. Their differences between two substrates under one metal beat predicting none, though for electrons only narrowly without the gaps of over 5 eV, but those between two metals on one substrate didn't: they were 0.44 eV off against 0.38, though 70% of those measured at 0.2 eV or more had the right sign. The works were compared with those of 62 pairs, mostly from liquid drops on ceramics or glass and then raised by 28% (the median by which the solid metals' calculated surface energies exceed their liquids' measured surface tensions), and were 0.76 J/m² too high on average, most of all on nitrides, SiC and diamond, and their differences were worse than predicting none (1.04 against 0.54 J/m²). The dipole is unchecked. Where two metals' barriers were calculated to differ by 0.65 eV or more, the measured difference was typically a third of that, so a ranking of metals is the calculation's, and may not hold in real contacts. The 25 electron barriers that were calculated at 0.6 eV or less, with 1.5 eV or more for holes, were 0.5 eV too low on average. About a fifth of the library was added after this comparison: most of its magnets, ordered alloys and semimetals, every crystal of over 24 atoms, and those with Pr, Nd or a noble gas. Eleven electron barriers with those metals, seven of them Cr's, were then 0.77 eV off, or 0.43 without Cr on BN, which was 2.2 eV too low. Three more were stopped unfinished.", "properties": {"electron barrier": {"bar": "missed, with an error in a change of substrate of 0.63 eV, against a bar of 0.40 and 1.31 for predicting no change", "least_change_taken_as_resolved": "0.65 eV"}, "hole barrier": {"bar": "missed, with an error in a change of substrate of 0.80 eV, against a bar of 0.40 and 1.71 for predicting no change", "least_change_taken_as_resolved": "0.8 eV"}}, "failed": {"a barrier's change between two metals on one substrate": "an error of 0.44 eV, against a bar of 0.40 and 0.38 for predicting no change", "work of separation": "an error in a change of 1.04 J/m², against a bar of 0.45 and 0.54 for predicting no change"}}, "known_limit": "Against measurements of liquid metals on crystals with a gap, this method's works of separation did worse than predicting no change. They are those of ideal, clean faces, and can be many times the measured ones, above all on diamond, SiC and nitrides.", "warnings": ["Under this face, ScAlN₂'s ordered cell has planes with unlike shares of Sc and Al, where a random alloy's are alike. So its bare levels and the values belong to this ordering and ending, and needn't be the alloy's.", "ScAlN₂ is a small ordered cell, which stands for a crystal whose mixed atoms are usually disordered. Its gap and band edges may differ from a random one's by a few tenths of an eV.", "Nothing tests how far the two crystals would react in time, or whether this interface could be grown. Other faces, endings or oxygen contents can give very different values."], "caution": "Some of these results are doubtful; see the notes after them.", "substrate": {"formula": "ScAlN2", "space_group": "Pmc2_1", "lattice_lengths_A": [3.322, 5.916, 4.934], "face": "(010)", "cells_in_the_ending": 1, "outer_planes_before_relaxing": "ScN, AlN at 1.0 Å, AlN at 2.8 Å", "on_the_relaxed_bare_face": "each element's outermost atom lies at a depth of 0.0 Å for Sc, 0.0 Å for N and 0.9 Å for Al", "hse06_gap_eV": 4.21, "r2scan_rvv10_gap_without_spin_orbit_coupling_eV": 3.37, "spin_orbit_coupling_included": false, "bare_ionisation_energy_eV": 4.51, "bare_electron_affinity_eV": 0.3}, "film": {"formula": "Mo2C", "space_group": "Pbcn", "lattice_lengths_A": [4.721, 6.046, 5.207], "face": "(010)", "cells_in_the_ending": 1, "outer_planes_before_relaxing": "Mo₂C, Mo₂C at 1.5 Å", "on_the_relaxed_bare_face": "each element's outermost atom lies at a depth of 0.0 Å for C and 0.3 Å for Mo", "note": "The lattice lengths are the unstrained crystal's, and the bare levels the strained film's.", "bare_work_function_eV": 4.14}, "fit": "2 cells of Mo₂C(010) on 3 of ScAlN₂(010), with [100] along [001], in 49.2 Å² and 144 atoms; the film is strained by +4.5% and −4.3% in the plane and −0.2% along its normal", "values": {"electron_barrier_eV": 2.01, "hole_barrier_eV": 2.2, "work_of_separation_J_per_m2": 2.7, "shortest_distance_across_A": 2.24, "interface_dipole_eV": 1.83}, "standard_errors": {}, "definitions": {"electron_barrier_eV": "The substrate's conduction edge less the Fermi level.", "hole_barrier_eV": "The Fermi level less the substrate's valence edge.", "work_of_separation_J_per_m2": "The energy to part the interface into two relaxed slabs, with the film still strained.", "shortest_distance_across_A": "The shortest distance between an atom of the substrate and one of the film.", "interface_dipole_eV": "How far joining raises the film's levels against the substrate's, from where a common vacuum level puts them."}, "search": ["the learned potential PET-MAD, with D3's dispersion, relaxed 32 placings of 2 pairs of endings, and has a work of separation of 2.90 J/m² for this one", "ScAlN₂ ends, before relaxing and in one cell of its face, in ScN, AlN at 1.0 Å, AlN at 2.8 Å", "Mo₂C ends, before relaxing and in one cell of its face, in Mo₂C, Mo₂C at 1.5 Å", "ScAlN₂'s indices are on its ordered cell's axes, and its (010) is the (10-10) face of its parent wurtzite"], "other_endings": ["in the same DFT with Mo₂C ending in another arrangement of the same planes, which ranks 0.12 J/m² behind: electron barrier 1.65 eV, hole barrier 2.56 eV, dipole +2.36 eV and work of separation 2.79 J/m², with a bare work function of 4.31 eV for Mo₂C and Mo–N nearest across (its joined cell's furthest atom, of Mo, moved 0.91 Å)"], "bonding": "shortest distance across 2.24 Å (C–Sc, the film's atom first); contacts within 1.17 times their covalent radii and 0.7 Å of both atoms' shortest: C–Sc 4.1 per nm² at 2.24–2.25 Å, Mo–N 8.1 per nm² at 2.27–2.44 Å, Mo–Sc 8.1 per nm² at 2.71–2.87 Å", "structure": {"cell_A": [[0.0, 4.934, 0.0], [-9.965, 0.0, 0.0], [0.0, 0.0, 48.0]], "symbols": "Sc N Al N N Al N Sc Sc N Al N N Al N Sc Sc N Al N N Al N Sc Sc N Al N N Al N Sc Sc N Al N N Al N Sc Sc N Al N N Al N Sc Sc N Al N N Al N Sc Sc N Al N N Al N Sc Sc N Al N N Al N Sc Sc N Al N N Al N Sc Sc N Al N N Al N Sc Sc N Al N N Al N Sc C Mo Mo Mo Mo C C Mo Mo Mo Mo C C Mo Mo Mo Mo C C Mo Mo Mo Mo C C Mo Mo Mo Mo C C Mo Mo Mo Mo C C Mo Mo Mo Mo C C Mo Mo Mo Mo C", "substrate_atoms": 96, "positions_from_the_learned_potential_A": [[-6.65, 4.9, 6.97], [-6.65, 2.86, 7.0], [-4.99, 2.43, 7.83], [-4.99, 0.51, 7.98], [-4.99, 2.97, 9.65], [-4.99, 4.84, 9.77], [-6.65, 0.31, 10.67], [-6.65, 2.47, 10.72], [-6.64, 0.0, 12.79], [-6.64, 2.77, 12.84], [-4.98, 2.38, 13.76], [-4.98, 0.5, 13.88], [-4.98, 2.96, 15.54], [-4.98, 4.84, 15.65], [-6.64, 0.31, 16.58], [-6.64, 2.47, 16.63], [-6.64, 0.0, 18.71], [-6.64, 2.77, 18.75], [-4.98, 2.38, 19.68], [-4.98, 0.5, 19.8], [-4.98, 2.96, 21.45], [-4.98, 4.84, 21.57], [-6.64, 0.31, 22.5], [-6.64, 2.47, 22.55], [-6.65, 0.02, 24.61], [-6.64, 2.79, 24.64], [-4.98, 2.38, 25.53], [-4.97, 0.51, 25.68], [-4.96, 2.99, 27.28], [-4.99, 4.85, 27.45], [-6.59, 0.46, 28.42], [-6.69, 2.68, 28.29], [-3.33, 4.9, 6.97], [-3.33, 2.86, 7.0], [-1.67, 2.43, 7.83], [-1.67, 0.51, 7.98], [-1.67, 2.97, 9.65], [-1.67, 4.84, 9.77], [-3.33, 0.31, 10.67], [-3.33, 2.47, 10.72], [-3.32, 0.0, 12.79], [-3.32, 2.77, 12.84], [-1.66, 2.38, 13.76], [-1.66, 0.5, 13.88], [-1.66, 2.96, 15.54], [-1.66, 4.84, 15.65], [-3.32, 0.31, 16.58], [-3.32, 2.47, 16.63], [-3.32, 0.0, 18.71], [-3.32, 2.77, 18.75], [-1.66, 2.38, 19.68], [-1.66, 0.5, 19.8], [-1.66, 2.96, 21.45], [-1.66, 4.84, 21.57], [-3.32, 0.31, 22.5], [-3.32, 2.47, 22.55], [-3.3, 4.93, 24.61], [-3.31, 2.76, 24.65], [-1.66, 2.36, 25.56], [-1.66, 0.47, 25.8], [-1.65, 2.92, 27.33], [-1.69, 4.75, 27.58], [-3.37, 0.13, 28.5], [-3.32, 2.28, 28.35], [-0.01, 4.9, 6.97], [-0.01, 2.86, 7.0], [-8.31, 2.43, 7.83], [-8.31, 0.51, 7.98], [-8.31, 2.97, 9.65], [-8.31, 4.84, 9.77], [-0.0, 0.31, 10.67], [-0.0, 2.47, 10.72], [0.0, 0.0, 12.79], [0.0, 2.77, 12.84], [-8.3, 2.38, 13.76], [-8.3, 0.5, 13.88], [-8.3, 2.96, 15.54], [-8.3, 4.84, 15.65], [0.0, 0.31, 16.58], [0.0, 2.47, 16.63], [0.0, 0.0, 18.71], [0.0, 2.77, 18.75], [-8.3, 2.38, 19.68], [-8.3, 0.5, 19.8], [-8.3, 2.96, 21.45], [-8.3, 4.84, 21.57], [0.0, 0.31, 22.5], [0.0, 2.47, 22.55], [-0.01, 0.01, 24.63], [-0.03, 2.78, 24.65], [-8.32, 2.42, 25.51], [-8.33, 0.56, 25.74], [-8.34, 3.1, 27.22], [-8.27, 0.02, 27.52], [-0.01, 0.24, 28.69], [-9.92, 2.46, 28.3], [-0.07, 0.23, 41.03], [-3.56, 1.53, 40.67], [-1.56, 3.86, 40.67], [-9.2, 3.85, 39.46], [-0.91, 1.54, 39.46], [-2.56, 0.23, 39.47], [-0.07, 2.7, 37.89], [-1.74, 3.96, 37.89], [-3.39, 1.44, 37.89], [-0.9, 1.45, 36.41], [-9.21, 3.95, 36.42], [-2.57, 2.7, 36.41], [-0.07, 0.23, 34.91], [-3.4, 1.5, 34.88], [-1.74, 3.91, 34.89], [-9.2, 3.91, 33.43], [-0.91, 1.48, 33.44], [-2.59, 0.25, 33.43], [-0.08, 2.7, 31.86], [-1.75, 3.93, 31.96], [-3.44, 1.46, 31.88], [-0.99, 1.36, 30.61], [-9.13, 4.01, 30.57], [-2.45, 2.73, 30.37], [-5.05, 0.23, 41.03], [-8.54, 1.53, 40.67], [-6.54, 3.86, 40.67], [-4.21, 3.85, 39.46], [-5.89, 1.54, 39.46], [-7.54, 0.23, 39.47], [-5.06, 2.7, 37.89], [-6.72, 3.96, 37.89], [-8.37, 1.44, 37.89], [-5.88, 1.45, 36.41], [-4.23, 3.95, 36.42], [-7.55, 2.7, 36.41], [-5.06, 0.22, 34.89], [-8.37, 1.49, 34.88], [-6.71, 3.9, 34.87], [-4.25, 3.9, 33.4], [-5.87, 1.49, 33.43], [-7.53, 0.21, 33.41], [-5.05, 2.71, 31.71], [-6.68, 3.94, 31.85], [-8.37, 1.46, 31.94], [-6.13, 1.26, 30.54], [-3.91, 4.18, 30.44], [-7.65, 2.67, 30.34]], "relaxed_positions_A": [[-6.65, 4.9, 6.97], [-6.65, 2.86, 7.0], [-4.99, 2.43, 7.83], [-4.99, 0.51, 7.98], [-4.99, 2.97, 9.65], [-4.99, 4.84, 9.77], [-6.65, 0.31, 10.67], [-6.65, 2.47, 10.72], [-6.64, 0.0, 12.79], [-6.64, 2.77, 12.84], [-4.98, 2.38, 13.76], [-4.98, 0.5, 13.88], [-4.98, 2.96, 15.54], [-4.98, 4.84, 15.65], [-6.64, 0.31, 16.58], [-6.64, 2.47, 16.63], [-6.64, 0.0, 18.71], [-6.64, 2.77, 18.75], [-4.98, 2.38, 19.68], [-4.98, 0.5, 19.8], [-4.98, 2.96, 21.45], [-4.98, 4.84, 21.57], [-6.64, 0.31, 22.5], [-6.64, 2.47, 22.55], [-6.67, 0.02, 24.62], [-6.66, 2.79, 24.63], [-5.0, 2.38, 25.54], [-4.99, 0.5, 25.68], [-4.98, 2.98, 27.28], [-5.0, 4.84, 27.47], [-6.6, 0.46, 28.42], [-6.69, 2.67, 28.33], [-3.33, 4.9, 6.97], [-3.33, 2.86, 7.0], [-1.67, 2.43, 7.83], [-1.67, 0.51, 7.98], [-1.67, 2.97, 9.65], [-1.67, 4.84, 9.77], [-3.33, 0.31, 10.67], [-3.33, 2.47, 10.72], [-3.32, 0.0, 12.79], [-3.32, 2.77, 12.84], [-1.66, 2.38, 13.76], [-1.66, 0.5, 13.88], [-1.66, 2.96, 15.54], [-1.66, 4.84, 15.65], [-3.32, 0.31, 16.58], [-3.32, 2.47, 16.63], [-3.32, 0.0, 18.71], [-3.32, 2.77, 18.75], [-1.66, 2.38, 19.68], [-1.66, 0.5, 19.8], [-1.66, 2.96, 21.45], [-1.66, 4.84, 21.57], [-3.32, 0.31, 22.5], [-3.32, 2.47, 22.55], [-3.32, 4.93, 24.63], [-3.32, 2.76, 24.64], [-1.68, 2.36, 25.58], [-1.67, 0.47, 25.8], [-1.68, 2.91, 27.33], [-1.72, 4.75, 27.59], [-3.4, 0.13, 28.49], [-3.36, 2.29, 28.39], [-0.01, 4.9, 6.97], [-0.01, 2.86, 7.0], [-8.31, 2.43, 7.83], [-8.31, 0.51, 7.98], [-8.31, 2.97, 9.65], [-8.31, 4.84, 9.77], [-0.0, 0.31, 10.67], [-0.0, 2.47, 10.72], [0.0, 0.0, 12.79], [0.0, 2.77, 12.84], [-8.3, 2.38, 13.76], [-8.3, 0.5, 13.88], [-8.3, 2.96, 15.54], [-8.3, 4.84, 15.65], [0.0, 0.31, 16.58], [0.0, 2.47, 16.63], [0.0, 0.0, 18.71], [0.0, 2.77, 18.75], [-8.3, 2.38, 19.68], [-8.3, 0.5, 19.8], [-8.3, 2.96, 21.45], [-8.3, 4.84, 21.57], [0.0, 0.31, 22.5], [0.0, 2.47, 22.55], [-0.03, 0.01, 24.65], [-0.04, 2.78, 24.64], [-8.33, 2.41, 25.53], [-8.34, 0.55, 25.74], [-8.35, 3.08, 27.24], [-8.29, 0.0, 27.56], [-0.02, 0.24, 28.69], [-9.95, 2.49, 28.33], [-0.04, 0.23, 41.07], [-3.53, 1.53, 40.71], [-1.53, 3.86, 40.71], [-9.17, 3.84, 39.49], [-0.88, 1.54, 39.5], [-2.53, 0.22, 39.5], [-0.05, 2.69, 37.93], [-1.71, 3.95, 37.93], [-3.36, 1.43, 37.93], [-0.87, 1.44, 36.45], [-9.19, 3.95, 36.46], [-2.54, 2.69, 36.45], [-0.04, 0.23, 34.95], [-3.37, 1.49, 34.94], [-1.72, 3.91, 34.95], [-9.18, 3.89, 33.49], [-0.88, 1.5, 33.49], [-2.56, 0.25, 33.43], [-0.04, 2.7, 31.93], [-1.72, 3.94, 31.97], [-3.41, 1.44, 31.88], [-0.94, 1.35, 30.65], [-9.13, 4.02, 30.61], [-2.42, 2.71, 30.38], [-5.03, 0.23, 41.07], [-8.51, 1.53, 40.71], [-6.52, 3.86, 40.71], [-4.19, 3.84, 39.49], [-5.86, 1.54, 39.5], [-7.52, 0.22, 39.5], [-5.03, 2.69, 37.93], [-6.69, 3.95, 37.93], [-8.34, 1.43, 37.93], [-5.85, 1.44, 36.45], [-4.2, 3.95, 36.46], [-7.52, 2.69, 36.45], [-5.03, 0.23, 34.92], [-8.34, 1.47, 34.94], [-6.7, 3.9, 34.94], [-4.21, 3.88, 33.45], [-5.84, 1.52, 33.46], [-7.5, 0.2, 33.42], [-5.02, 2.71, 31.76], [-6.65, 3.96, 31.85], [-8.34, 1.45, 31.96], [-6.1, 1.27, 30.57], [-3.91, 4.14, 30.5], [-7.63, 2.68, 30.38]], "largest_force_eV_per_A": 0.06}, "notes_on_the_results": {"warnings": ["The comparison with measurements ranked the pairs of endings by their works of separation less the learned potential's costs of cutting their faces, and wasn't repeated with this ranking."]}, "run_times": ["structure search with the learned potential PET-MAD and D3 (144 atoms): 211 s on 16 vCPUs (Intel Xeon).", "r²SCAN+rVV10 potentials and edges of a bulk crystal in our DFT code (8 atoms): 4 s on 16 vCPUs (AMD EPYC).", "HSE06 band edges of a bulk crystal in our DFT code (8 atoms): 5 s on 16 vCPUs (AMD EPYC).", "r²SCAN+rVV10 relaxation of a slab in our DFT code, 5 runs (48 to 144 atoms): 91 to 970 s each on 16 vCPUs (AMD EPYC, Intel Xeon).", "r²SCAN+rVV10 single point of a slab in our DFT code, 5 runs (48 to 144 atoms): 40 to 1,651 s each on 16 vCPUs (AMD EPYC, Intel Xeon).", "r²SCAN+rVV10 single points of two or three slabs that differ in their far faces, for the ranking, in our DFT code (24 to 36 atoms): 148 s on 16 vCPUs (Intel Xeon).", "HSE06 band edges of ScAlN₂, at listed points and over the zone, in our DFT code (8 atoms): 7 s on 16 vCPUs (Intel Xeon)."]}